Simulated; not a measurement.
{"material": "P-3m1 HfS₂(0001) on R-3m Ca₂AsI(10-14)", "family": "junctions of semiconductors and insulators", "design": {"substrate": "Ca2AsI", "film": "HfS2", "fit": 1}, "method": "One abrupt interface between two stoichiometric slabs in vacuum, at 0 K, with the film strained to the substrate. Each crystal was relaxed beforehand in r²SCAN+rVV10 in VASP. The learned potential PET-MAD ranked its faces and endings, and with D3 chose the arrangement, and but for a ferromagnet set the film's thinning and inner displacements and each slab's far face, which DFT holds as they are. r²SCAN+rVV10 in our DFT code (PAW, 480 eV, dipole correction) relaxed up to 6 Å on each side of the interface, and the same atoms of each slab alone, for up to three pairs of endings. The values are those of the pair with the highest work of separation less what its two cuts cost in the potential. Band edges are those of the unstrained bulk crystals in HSE06, plus any spin–orbit shift from r²SCAN in VASP, lined up by the atoms' potentials in each slab's middle, and followed to the interface along any field there.", "check_against_measurements": {"summary": "The valence offsets were compared with published measurements on 103 pairs, whatever face was measured, and the conduction offsets on 40, many of them derived from measured gaps. They were 0.91 and 0.93 eV off (root mean square). Half of the valence offsets were within 0.38 eV, but 19 missed by over 1 eV, and the worst by 3.9 eV. Sorted afterwards, those with a face that is said to be made neutral by a partly filled plane, or with a warning of a field, did no better than predicting no change, and those with a gap of over 6 eV were about 1.2 eV off. The work and the dipole are unchecked. About a fifth of the library was added after this comparison: most of its magnets, ordered alloys and semimetals, every crystal of over 24 atoms, and those with Pr, Nd or a noble gas.", "properties": {"valence offset": {"bar": "missed, with a mean error in a change of 0.92 eV, against a bar of 0.35 and 1.76 for predicting no change", "least_change_taken_as_resolved": "0.95 eV"}, "conduction offset": {"bar": "missed, with a mean error in a change of 0.70 eV, against a bar of 0.35 and 1.42 for predicting no change", "least_change_taken_as_resolved": "0.95 eV"}}}, "known_limit": "Our DFT code often warns that a k-mesh, which is shifted off Γ, lacks the crystal's symmetry. For 107 bulk crystals with that warning, the HSE06 gaps were within 0.1 eV of VASP's. Its effect on the slabs is untested.", "warnings": ["Nothing tests whether the two crystals would react, or whether this interface could be grown. Other faces, endings or oxygen contents can give very different values."], "caution": "Some of these results are doubtful; see the notes after them.", "substrate": {"formula": "Ca2AsI", "space_group": "R-3m", "lattice_lengths_A": [4.372, 4.372, 22.211], "face": "(10-14)", "cells_in_the_ending": 1, "outer_planes_before_relaxing": "CaAsI, Ca at 0.5 Å", "hse06_gap_eV": 2.1, "spin_orbit_coupling_included": true, "bare_ionisation_energy_eV": 4.27, "bare_electron_affinity_eV": 2.17}, "film": {"formula": "HfS2", "space_group": "P-3m1", "lattice_lengths_A": [3.63, 3.63, 5.885], "face": "(0001)", "cells_in_the_ending": 1, "outer_planes_before_relaxing": "S, Hf at 1.4 Å, S at 2.9 Å", "hse06_gap_eV": 1.85, "spin_orbit_coupling_included": true, "bare_ionisation_energy_eV": 6.88, "bare_electron_affinity_eV": 5.04}, "fit": "10 cells of HfS₂(0001) on 3 of Ca₂AsI(10-14), with [5-4-10] along [3-2-1-1], in 117.5 Å² and 192 atoms; the film is strained by +3.8% and −0.8% in the plane and −0.7% along its normal", "values": {"valence_offset_eV": -1.59, "conduction_offset_eV": -1.85, "work_of_separation_J_per_m2": 0.39, "shortest_distance_across_A": 3.05, "interface_dipole_eV": 1.02, "alignment": "staggered (type II), with the lower conduction edge in HfS₂ and the higher valence edge in Ca₂AsI"}, "standard_errors": {"valence_offset_eV": 0.2, "conduction_offset_eV": 0.2}, "definitions": {"valence_offset_eV": "The film's valence edge less the substrate's.", "conduction_offset_eV": "The film's conduction edge less the substrate's.", "work_of_separation_J_per_m2": "The energy to part the interface into two relaxed slabs, with the film still strained.", "shortest_distance_across_A": "The shortest distance between an atom of the substrate and one of the film.", "interface_dipole_eV": "How far joining raises the film's levels against the substrate's, from where a common vacuum level puts them.", "standard_errors": "Rough allowances for tied endings, a field in a slab or charge in r²SCAN's bands. They aren't statistical, and leave out the method's own error."}, "search": ["the learned potential PET-MAD, with D3's dispersion, relaxed 32 placings, and has a work of separation of 0.52 J/m² for this one", "Ca₂AsI ends, before relaxing and in one cell of its face, in CaAsI, Ca at 0.5 Å", "HfS₂ ends, before relaxing and in one cell of its face, in S, Hf at 1.4 Å, S at 2.9 Å"], "other_endings": [], "bonding": "shortest distance across 3.05 Å (S–Ca, the film's atom first); contacts within 1.17 times their covalent radii and 0.7 Å of both atoms' shortest: S–Ca 4.3 per nm² at 3.05–3.25 Å", "structure": {"cell_A": [[4.372, 8.961, 0.0], [-8.744, 8.961, 0.0], [0.0, 0.0, 53.76]], "symbols": "Ca As I Ca Ca As I Ca Ca As I Ca Ca As I Ca Ca As I Ca Ca As I Ca Ca As I Ca Ca As I Ca Ca As I Ca Ca As I Ca Ca As I Ca Ca As I Ca Ca As I Ca Ca As I Ca Ca As I Ca Ca As I Ca Ca As I Ca Ca As I Ca S Hf S S Hf S S Hf S S Hf S S Hf S S Hf S S Hf S S Hf S S Hf S S Hf S S Hf S S Hf S S Hf S S Hf S S Hf S S Hf S S Hf S S Hf S S Hf S S Hf S S Hf S S Hf S S Hf S S Hf S S Hf S S Hf S S Hf S S Hf S S Hf S S Hf S S Hf S S Hf S S Hf S S Hf S S Hf S S Hf S S Hf S S Hf S S Hf S S Hf S", "substrate_atoms": 72, "positions_from_the_learned_potential_A": [[-4.38, 14.39, 7.35], [-6.56, 7.23, 7.37], [-2.19, 11.79, 7.31], [-0.01, 9.14, 7.62], [-6.56, 7.48, 10.28], [-0.0, 9.39, 10.51], [-4.37, 4.91, 10.55], [-2.19, 11.3, 10.71], [-4.37, 9.62, 13.39], [-2.19, 11.52, 13.62], [-6.56, 7.04, 13.62], [-0.0, 13.43, 13.85], [-2.19, 11.75, 16.52], [-4.37, 4.69, 16.75], [-0.0, 9.18, 16.75], [-2.19, 15.56, 16.98], [-4.37, 13.84, 19.69], [-6.56, 6.81, 19.87], [-2.18, 11.28, 19.78], [-4.37, 8.73, 20.08], [-6.56, 7.04, 22.84], [-4.37, 8.96, 22.92], [0.04, 13.31, 22.84], [-2.2, 10.74, 23.51], [-0.0, 5.43, 7.35], [2.18, 7.23, 7.37], [-6.56, 11.79, 7.31], [-4.38, 9.14, 7.62], [2.18, 7.48, 10.28], [-4.37, 9.39, 10.51], [-4.37, 13.87, 10.55], [-6.56, 11.3, 10.71], [0.0, 0.66, 13.39], [-6.56, 11.52, 13.62], [2.19, 7.04, 13.62], [-4.37, 13.43, 13.85], [-6.56, 11.75, 16.52], [-4.37, 13.66, 16.75], [-4.37, 9.18, 16.75], [2.19, 6.6, 16.98], [-0.01, 4.89, 19.7], [2.19, 6.8, 19.87], [-6.56, 11.28, 19.78], [-4.38, 17.7, 20.08], [2.18, 7.02, 22.82], [-0.0, 0.01, 22.94], [-4.36, 13.3, 22.85], [-6.55, 10.75, 23.45], [-4.38, 5.43, 7.35], [-2.19, 7.23, 7.37], [-2.19, 2.83, 7.31], [-0.01, 0.18, 7.62], [-2.19, 7.48, 10.28], [-0.0, 0.43, 10.51], [-0.0, 4.91, 10.55], [-2.19, 2.34, 10.71], [0.0, 9.62, 13.39], [-2.19, 2.56, 13.62], [-2.19, 7.04, 13.62], [-0.0, 4.47, 13.85], [-2.19, 2.79, 16.52], [-0.0, 4.69, 16.75], [-0.0, 0.21, 16.75], [-2.19, 6.6, 16.98], [-4.37, 4.88, 19.69], [-2.19, 6.81, 19.87], [-2.19, 2.32, 19.77], [-0.0, 8.74, 20.08], [-2.2, 7.03, 22.85], [0.01, 8.95, 22.94], [-0.01, 4.39, 22.86], [2.19, 10.74, 23.59], [-4.41, 8.83, 46.45], [-5.87, 10.35, 45.04], [-6.46, 8.27, 43.63], [-4.43, 8.89, 40.62], [-5.89, 10.4, 39.21], [-6.48, 8.33, 37.8], [-4.43, 8.89, 34.78], [-5.89, 10.4, 33.37], [-6.48, 8.33, 31.96], [-4.44, 8.95, 28.97], [-5.9, 10.44, 27.58], [-6.51, 8.4, 26.13], [-3.53, 5.25, 46.45], [-4.99, 6.77, 45.04], [-1.21, 13.65, 43.63], [-3.56, 5.31, 40.62], [-5.02, 6.82, 39.21], [-1.23, 13.71, 37.8], [-3.56, 5.31, 34.78], [-5.02, 6.82, 33.37], [-1.23, 13.71, 31.96], [-3.55, 5.39, 28.96], [-5.03, 6.89, 27.57], [-1.28, 13.76, 26.18], [-1.78, 11.52, 46.45], [-3.24, 13.04, 45.04], [-3.83, 10.96, 43.63], [-1.81, 11.58, 40.62], [-3.27, 13.09, 39.21], [-3.86, 11.02, 37.8], [-1.81, 11.58, 34.78], [-3.27, 13.09, 33.37], [-3.86, 11.02, 31.96], [-1.86, 11.64, 29.01], [-3.3, 13.19, 27.63], [-3.86, 11.09, 26.13], [-0.04, 4.35, 46.45], [-1.49, 5.87, 45.04], [-2.09, 3.79, 43.63], [-0.06, 4.41, 40.62], [-1.52, 5.92, 39.21], [-2.11, 3.85, 37.8], [-0.06, 4.41, 34.78], [-1.52, 5.92, 33.37], [-2.11, 3.85, 31.96], [-0.08, 4.47, 28.94], [-1.52, 5.99, 27.53], [-2.15, 3.86, 26.12], [1.71, 10.62, 46.45], [0.25, 12.14, 45.04], [-0.34, 10.07, 43.63], [1.69, 10.69, 40.62], [0.23, 12.19, 39.21], [-0.36, 10.12, 37.8], [1.69, 10.69, 34.78], [0.23, 12.19, 33.37], [-0.36, 10.12, 31.96], [1.66, 10.76, 29.01], [0.18, 12.27, 27.64], [-0.38, 10.22, 26.17], [-0.91, 7.93, 46.45], [-2.37, 9.45, 45.04], [-2.96, 7.38, 43.63], [-0.93, 8.0, 40.62], [-2.39, 9.51, 39.21], [-2.98, 7.43, 37.8], [-0.93, 8.0, 34.78], [-2.39, 9.51, 33.37], [-2.98, 7.43, 31.96], [-0.96, 8.03, 28.97], [-2.4, 9.57, 27.59], [-3.0, 7.5, 26.12], [-7.91, 9.73, 46.45], [-0.62, 2.29, 45.04], [3.16, 9.17, 43.63], [-7.93, 9.79, 40.62], [-0.65, 2.34, 39.21], [3.14, 9.23, 37.8], [-7.93, 9.79, 34.78], [-0.65, 2.34, 33.37], [3.14, 9.23, 31.96], [-7.93, 9.86, 28.98], [-0.69, 2.38, 27.6], [3.09, 9.3, 26.17], [2.59, 7.04, 46.45], [1.13, 8.56, 45.04], [0.54, 6.48, 43.63], [2.57, 7.1, 40.62], [1.1, 8.61, 39.21], [0.52, 6.54, 37.8], [2.57, 7.1, 34.78], [1.1, 8.61, 33.37], [0.52, 6.54, 31.96], [2.53, 7.16, 28.99], [1.07, 8.69, 27.62], [0.51, 6.62, 26.13], [-2.66, 15.1, 46.45], [-4.12, 16.62, 45.04], [-4.71, 14.55, 43.63], [-2.68, 15.17, 40.62], [-4.14, 16.68, 39.21], [-4.73, 14.6, 37.8], [-2.68, 15.17, 34.78], [-4.14, 16.68, 33.37], [-4.73, 14.6, 31.96], [-2.69, 15.25, 28.99], [-4.17, 16.75, 27.6], [-4.75, 14.7, 26.17], [-5.28, 12.41, 46.45], [2.0, 4.97, 45.04], [1.41, 2.9, 43.63], [-5.3, 12.48, 40.62], [1.98, 5.03, 39.21], [1.39, 2.95, 37.8], [-5.3, 12.48, 34.78], [1.98, 5.03, 33.37], [1.39, 2.95, 31.96], [-5.35, 12.52, 28.96], [1.96, 5.11, 27.57], [1.38, 2.99, 26.12]], "relaxed_positions_A": [[-4.38, 14.39, 7.35], [-6.56, 7.23, 7.37], [-2.19, 11.79, 7.31], [-0.01, 9.14, 7.62], [-6.56, 7.48, 10.28], [-0.0, 9.39, 10.51], [-4.37, 4.91, 10.55], [-2.19, 11.3, 10.71], [-4.37, 9.62, 13.39], [-2.19, 11.52, 13.62], [-6.56, 7.04, 13.62], [0.0, 13.43, 13.85], [-2.19, 11.75, 16.52], [-4.37, 4.69, 16.75], [0.0, 9.18, 16.75], [-2.19, 15.56, 16.98], [-4.37, 13.85, 19.67], [-6.56, 6.83, 19.9], [-2.18, 11.27, 19.83], [-4.37, 8.74, 20.08], [-6.56, 7.01, 22.84], [-4.38, 8.95, 22.96], [0.04, 13.31, 22.84], [-2.21, 10.76, 23.46], [-0.0, 5.43, 7.35], [2.18, 7.23, 7.37], [-6.56, 11.79, 7.31], [-4.38, 9.14, 7.62], [2.18, 7.48, 10.28], [-4.37, 9.39, 10.51], [-4.37, 13.87, 10.55], [-6.56, 11.3, 10.71], [0.0, 0.66, 13.39], [-6.56, 11.52, 13.62], [2.19, 7.04, 13.62], [-4.37, 13.43, 13.85], [-6.56, 11.75, 16.52], [-4.37, 13.66, 16.75], [-4.37, 9.18, 16.75], [2.19, 6.6, 16.98], [-0.01, 4.89, 19.67], [2.18, 6.82, 19.89], [-6.56, 11.27, 19.85], [-4.39, 17.71, 20.09], [2.16, 6.98, 22.83], [-0.01, -0.02, 22.99], [-4.35, 13.3, 22.85], [-6.56, 10.79, 23.36], [-4.38, 5.43, 7.35], [-2.19, 7.23, 7.37], [-2.19, 2.83, 7.31], [-0.01, 0.18, 7.62], [-2.19, 7.48, 10.28], [-0.0, 0.43, 10.51], [-0.0, 4.91, 10.55], [-2.19, 2.34, 10.71], [0.0, 9.62, 13.39], [-2.19, 2.56, 13.62], [-2.19, 7.04, 13.62], [0.0, 4.47, 13.85], [-2.19, 2.79, 16.52], [0.0, 4.69, 16.75], [0.0, 0.21, 16.75], [-2.19, 6.6, 16.98], [-4.37, 4.89, 19.66], [-2.19, 6.83, 19.88], [-2.18, 2.31, 19.82], [-0.0, 8.75, 20.09], [-2.22, 7.0, 22.83], [-0.01, 8.94, 22.99], [-0.01, 4.39, 22.86], [2.18, 10.77, 23.54], [-4.4, 8.81, 46.44], [-5.86, 10.33, 45.03], [-6.45, 8.26, 43.62], [-4.43, 8.87, 40.61], [-5.89, 10.38, 39.2], [-6.48, 8.31, 37.79], [-4.43, 8.87, 34.77], [-5.89, 10.38, 33.36], [-6.48, 8.31, 31.95], [-4.43, 8.93, 28.94], [-5.9, 10.43, 27.55], [-6.5, 8.39, 26.09], [-3.53, 5.23, 46.44], [-4.99, 6.75, 45.03], [-1.21, 13.63, 43.62], [-3.55, 5.29, 40.61], [-5.01, 6.8, 39.2], [-1.23, 13.69, 37.79], [-3.55, 5.29, 34.77], [-5.01, 6.8, 33.36], [-1.23, 13.69, 31.95], [-3.55, 5.36, 28.91], [-5.03, 6.89, 27.52], [-1.29, 13.76, 26.12], [-1.78, 11.5, 46.44], [-3.24, 13.02, 45.03], [-3.83, 10.94, 43.62], [-1.8, 11.56, 40.61], [-3.27, 13.07, 39.2], [-3.85, 11.0, 37.79], [-1.8, 11.56, 34.77], [-3.27, 13.07, 33.36], [-3.85, 11.0, 31.95], [-1.85, 11.64, 28.96], [-3.3, 13.17, 27.59], [-3.86, 11.08, 26.09], [-0.03, 4.33, 46.44], [-1.49, 5.85, 45.03], [-2.08, 3.77, 43.62], [-0.05, 4.39, 40.61], [-1.52, 5.9, 39.2], [-2.1, 3.83, 37.79], [-0.05, 4.39, 34.77], [-1.52, 5.9, 33.36], [-2.1, 3.83, 31.95], [-0.09, 4.46, 28.9], [-1.54, 6.0, 27.47], [-2.14, 3.85, 26.06], [1.72, 10.6, 46.44], [0.26, 12.12, 45.03], [-0.33, 10.05, 43.62], [1.69, 10.67, 40.61], [0.23, 12.18, 39.2], [-0.36, 10.1, 37.79], [1.69, 10.67, 34.77], [0.23, 12.18, 33.36], [-0.36, 10.1, 31.95], [1.66, 10.75, 28.95], [0.18, 12.25, 27.56], [-0.39, 10.2, 26.09], [-0.91, 7.91, 46.44], [-2.37, 9.43, 45.03], [-2.96, 7.36, 43.62], [-0.93, 7.98, 40.61], [-2.39, 9.49, 39.2], [-2.98, 7.41, 37.79], [-0.93, 7.98, 34.77], [-2.39, 9.49, 33.36], [-2.98, 7.41, 31.95], [-0.94, 8.02, 28.92], [-2.39, 9.56, 27.55], [-3.01, 7.5, 26.05], [-7.9, 9.71, 46.44], [-0.62, 2.27, 45.03], [3.16, 9.15, 43.62], [-7.92, 9.77, 40.61], [-0.64, 2.32, 39.2], [3.14, 9.21, 37.79], [-7.92, 9.77, 34.77], [-0.64, 2.32, 33.36], [3.14, 9.21, 31.95], [-7.93, 9.85, 28.95], [-0.68, 2.38, 27.56], [3.13, 9.29, 26.1], [2.59, 7.02, 46.44], [1.13, 8.54, 45.03], [0.54, 6.46, 43.62], [2.57, 7.08, 40.61], [1.11, 8.59, 39.2], [0.52, 6.52, 37.79], [2.57, 7.08, 34.77], [1.11, 8.59, 33.36], [0.52, 6.52, 31.95], [2.53, 7.15, 28.95], [1.09, 8.68, 27.53], [0.52, 6.61, 26.06], [-2.66, 15.08, 46.44], [-4.11, 16.6, 45.03], [-4.71, 14.53, 43.62], [-2.68, 15.15, 40.61], [-4.14, 16.66, 39.2], [-4.73, 14.58, 37.79], [-2.68, 15.15, 34.77], [-4.14, 16.66, 33.36], [-4.73, 14.58, 31.95], [-2.69, 15.24, 28.96], [-4.16, 16.75, 27.56], [-4.75, 14.69, 26.13], [-5.28, 12.39, 46.44], [2.01, 4.95, 45.03], [1.42, 2.88, 43.62], [-5.3, 12.46, 40.61], [1.98, 5.01, 39.2], [1.39, 2.93, 37.79], [-5.3, 12.46, 34.77], [1.98, 5.01, 33.36], [1.39, 2.93, 31.95], [-5.35, 12.52, 28.94], [1.95, 5.11, 27.53], [1.39, 2.98, 26.07]], "largest_force_eV_per_A": 0.02}, "notes_on_the_results": {"warnings": ["In r²SCAN's narrower gaps the two crystals' bands overlap, so charge that passes between them may make the offsets too small."]}, "run_times": ["structure search with the learned potential PET-MAD and D3 (192 atoms): 170 s on 16 vCPUs (AMD EPYC).", "r²SCAN+rVV10 potentials and edges of a bulk crystal in our DFT code, 2 runs (3 to 4 atoms): 5 to 8 s each on 16 vCPUs (AMD EPYC).", "HSE06 band edges of a bulk crystal in our DFT code, 2 runs (3 to 4 atoms): 8 to 9 s each on 16 vCPUs (AMD EPYC).", "r²SCAN+rVV10 relaxation of a slab in our DFT code, 3 runs (72 to 192 atoms): 33 to 732 s each on 16 vCPUs (AMD EPYC).", "r²SCAN+rVV10 single point of a slab in our DFT code, 3 runs (72 to 192 atoms): 87 to 218 s each on 16 vCPUs (AMD EPYC, Intel Xeon)."]}